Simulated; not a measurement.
{"formula": "Sr9As4S15", "space_group": "R3m", "property": "infrared spectrum", "method": {"name": "r²SCAN+rVV10, from the harmonic vibrations at Γ and the Born charges, with the response to a field in r²SCAN", "program": "dft", "known_error": "In our tests of r²SCAN on 200 measured infrared and Raman lines of 41 crystals, half of the frequencies were within 1.6% and nine in ten within 7%, soft ones worst, but no intensity was compared with a measurement."}, "notes": ["By symmetry, the optical modes are 16A1 + 27E, seen in both Raman and infrared spectra; and 11A2, seen in neither.", "Only a few kinds of bond are examined in naming a mode's motion, so it may also stretch others.", "The lines are at their harmonic, transverse frequencies. Stability away from Γ wasn't calculated. Intensities are areas, averaged over directions and for a mole of the formula as it's written. A relative one has the largest as 100, and is null where symmetry forbids the line. Brackets give the direction of the field that is absorbed. Only the main shares of the kinetic energy are given.", "The remaining notes are on the crystal's structure and ground state.", "The gap in r²SCAN+rVV10 is typically 20 to 30% too narrow, by our tests."], "structure": {"cell": {"a": 18.093, "c": 7.6}, "sites": [["Sr", "9b", 0.0844, 0.9156, 0], ["Sr", "18c", 0.1065, 0.4221, 0.1534], ["As", "3a", 0, 0, 0.5822], ["As", "9b", 0.1923, 0.8077, 0.7145], ["S", "9b", 0.146, 0.854, 0.3019], ["S", "9b", 0.2522, 0.7478, 0.891], ["S", "9b", 0.2694, 0.7306, 0.3888], ["S", "18c", 0.0264, 0.4197, 0.5011]], "relaxed_in": "r²SCAN+rVV10", "starting_structure": "a guess, made by putting other elements into another crystal's structure, and relaxing or resizing it with learned potentials"}, "values": {"infrared_active_lines": 43, "strongest_line_cm-1": 202, "its_intensity_km_per_mol": 1683, "total_intensity_km_per_mol": 8264, "highest_polar_longitudinal_frequency_cm-1": 372, "lines": [{"frequency_cm-1": 47, "symmetry": "A2", "relative_intensity": null, "raman_active": false, "kinetic_energy": "As 39%, S 31%, Sr 29%"}, {"frequency_cm-1": 67, "symmetry": "A1 (∥ c)", "relative_intensity": 0, "raman_active": true, "kinetic_energy": "As 41%, S 35%, Sr 25%", "motion": "shifts AsS₃ groups"}, {"frequency_cm-1": 72, "symmetry": "E (⊥ c)", "relative_intensity": 0, "raman_active": true, "kinetic_energy": "As 42%, Sr 31%, S 28%"}, {"frequency_cm-1": 74, "symmetry": "A2", "relative_intensity": null, "raman_active": false, "kinetic_energy": "Sr 83%, S 17%"}, {"frequency_cm-1": 79, "symmetry": "E (⊥ c)", "relative_intensity": 0, "raman_active": true, "kinetic_energy": "Sr 82%"}, {"frequency_cm-1": 84, "symmetry": "E (⊥ c)", "relative_intensity": 1, "raman_active": true, "kinetic_energy": "Sr 52%, As 28%, S 20%"}, {"frequency_cm-1": 87, "symmetry": "E (⊥ c)", "relative_intensity": 1, "raman_active": true, "kinetic_energy": "Sr 65%, As 18%, S 17%"}, {"frequency_cm-1": 90, "symmetry": "A1 (∥ c)", "relative_intensity": 1, "raman_active": true, "kinetic_energy": "Sr 57%, S 24%, As 19%"}, {"frequency_cm-1": 91, "symmetry": "E (⊥ c)", "relative_intensity": 5, "raman_active": true, "kinetic_energy": "As 45%, S 29%, Sr 26%", "motion": "shifts AsS₃ groups"}, {"frequency_cm-1": 94, "symmetry": "A1 (∥ c)", "relative_intensity": 3, "raman_active": true, "kinetic_energy": "Sr 36%, As 36%, S 28%"}, {"frequency_cm-1": 96, "symmetry": "A2", "relative_intensity": null, "raman_active": false, "kinetic_energy": "Sr 58%, S 22%, As 20%"}, {"frequency_cm-1": 97, "symmetry": "E (⊥ c)", "relative_intensity": 3, "raman_active": true, "kinetic_energy": "Sr 53%, As 31%, S 16%"}, {"frequency_cm-1": 102, "symmetry": "E (⊥ c)", "relative_intensity": 2, "raman_active": true, "kinetic_energy": "Sr 79%"}, {"frequency_cm-1": 104, "symmetry": "A1 (∥ c)", "relative_intensity": 1, "raman_active": true, "kinetic_energy": "Sr 64%, As 24%"}, {"frequency_cm-1": 104, "symmetry": "A2", "relative_intensity": null, "raman_active": false, "kinetic_energy": "Sr 91%"}, {"frequency_cm-1": 106, "symmetry": "E (⊥ c)", "relative_intensity": 3, "raman_active": true, "kinetic_energy": "Sr 81%"}, {"frequency_cm-1": 112, "symmetry": "A2", "relative_intensity": null, "raman_active": false, "kinetic_energy": "Sr 94%"}, {"frequency_cm-1": 112, "symmetry": "E (⊥ c)", "relative_intensity": 4, "raman_active": true, "kinetic_energy": "Sr 56%, As 23%, S 22%"}, {"frequency_cm-1": 119, "symmetry": "A1 (∥ c)", "relative_intensity": 4, "raman_active": true, "kinetic_energy": "Sr 70%, As 17%"}, {"frequency_cm-1": 123, "symmetry": "E (⊥ c)", "relative_intensity": 3, "raman_active": true, "kinetic_energy": "Sr 72%, S 17%"}, {"frequency_cm-1": 132, "symmetry": "A2", "relative_intensity": null, "raman_active": false, "kinetic_energy": "S 88%", "motion": "turns AsS₃ groups"}, {"frequency_cm-1": 133, "symmetry": "A1 (∥ c)", "relative_intensity": 0, "raman_active": true, "kinetic_energy": "Sr 81%"}, {"frequency_cm-1": 141, "symmetry": "A1 (∥ c)", "relative_intensity": 8, "raman_active": true, "kinetic_energy": "Sr 60%, As 25%"}, {"frequency_cm-1": 143, "symmetry": "E (⊥ c)", "relative_intensity": 0, "raman_active": true, "kinetic_energy": "Sr 69%, S 18%"}, {"frequency_cm-1": 151, "symmetry": "E (⊥ c)", "relative_intensity": 0, "raman_active": true, "kinetic_energy": "Sr 59%, S 33%"}, {"frequency_cm-1": 154, "symmetry": "E (⊥ c)", "relative_intensity": 16, "raman_active": true, "kinetic_energy": "S 58%, Sr 38%"}, {"frequency_cm-1": 173, "symmetry": "E (⊥ c)", "relative_intensity": 17, "raman_active": true, "kinetic_energy": "S 84%"}, {"frequency_cm-1": 176, "symmetry": "A1 (∥ c)", "relative_intensity": 44, "raman_active": true, "kinetic_energy": "S 87%"}, {"frequency_cm-1": 179, "symmetry": "E (⊥ c)", "relative_intensity": 3, "raman_active": true, "kinetic_energy": "S 94%", "motion": "turns AsS₃ groups"}, {"frequency_cm-1": 187, "symmetry": "A2", "relative_intensity": null, "raman_active": false, "kinetic_energy": "S 85%, Sr 15%", "motion": "turns AsS₃ groups"}, {"frequency_cm-1": 193, "symmetry": "E (⊥ c)", "relative_intensity": 6, "raman_active": true, "kinetic_energy": "S 86%"}, {"frequency_cm-1": 193, "symmetry": "A2", "relative_intensity": null, "raman_active": false, "kinetic_energy": "S 96%"}, {"frequency_cm-1": 194, "symmetry": "A1 (∥ c)", "relative_intensity": 0, "raman_active": true, "kinetic_energy": "S 87%", "motion": "turns AsS₃ groups"}, {"frequency_cm-1": 202, "symmetry": "E (⊥ c)", "relative_intensity": 100, "raman_active": true, "kinetic_energy": "S 82%", "motion": "turns AsS₃ groups"}, {"frequency_cm-1": 205, "symmetry": "A1 (∥ c)", "relative_intensity": 22, "raman_active": true, "kinetic_energy": "S 79%, Sr 20%"}, {"frequency_cm-1": 209, "symmetry": "E (⊥ c)", "relative_intensity": 22, "raman_active": true, "kinetic_energy": "S 88%"}, {"frequency_cm-1": 214, "symmetry": "E (⊥ c)", "relative_intensity": 7, "raman_active": true, "kinetic_energy": "S 90%", "motion": "bends AsS₃ groups"}, {"frequency_cm-1": 219, "symmetry": "A2", "relative_intensity": null, "raman_active": false, "kinetic_energy": "S 86%"}, {"frequency_cm-1": 225, "symmetry": "E (⊥ c)", "relative_intensity": 24, "raman_active": true, "kinetic_energy": "S 89%"}, {"frequency_cm-1": 233, "symmetry": "A1 (∥ c)", "relative_intensity": 17, "raman_active": true, "kinetic_energy": "S 85%", "motion": "bends AsS₃ groups"}, {"frequency_cm-1": 235, "symmetry": "E (⊥ c)", "relative_intensity": 0, "raman_active": true, "kinetic_energy": "S 91%", "motion": "bends AsS₃ groups"}, {"frequency_cm-1": 242, "symmetry": "A2", "relative_intensity": null, "raman_active": false, "kinetic_energy": "S 95%"}, {"frequency_cm-1": 242, "symmetry": "E (⊥ c)", "relative_intensity": 0, "raman_active": true, "kinetic_energy": "S 96%", "motion": "bends AsS₃ groups"}, {"frequency_cm-1": 249, "symmetry": "A1 (∥ c)", "relative_intensity": 0, "raman_active": true, "kinetic_energy": "S 89%", "motion": "bends AsS₃ groups"}, {"frequency_cm-1": 263, "symmetry": "E (⊥ c)", "relative_intensity": 5, "raman_active": true, "kinetic_energy": "S 90%", "motion": "bends AsS₃ groups"}, {"frequency_cm-1": 264, "symmetry": "A1 (∥ c)", "relative_intensity": 18, "raman_active": true, "kinetic_energy": "S 82%", "motion": "bends AsS₃ groups"}, {"frequency_cm-1": 309, "symmetry": "E (⊥ c)", "relative_intensity": 43, "raman_active": true, "kinetic_energy": "S 67%, As 32%", "motion": "stretches As–S antisymmetrically"}, {"frequency_cm-1": 316, "symmetry": "A1 (∥ c)", "relative_intensity": 13, "raman_active": true, "kinetic_energy": "S 68%, As 30%", "motion": "stretches As–S antisymmetrically"}, {"frequency_cm-1": 323, "symmetry": "E (⊥ c)", "relative_intensity": 34, "raman_active": true, "kinetic_energy": "S 70%, As 29%", "motion": "stretches As–S antisymmetrically"}, {"frequency_cm-1": 338, "symmetry": "E (⊥ c)", "relative_intensity": 45, "raman_active": true, "kinetic_energy": "S 71%, As 29%", "motion": "stretches As–S antisymmetrically"}, {"frequency_cm-1": 339, "symmetry": "A2", "relative_intensity": null, "raman_active": false, "kinetic_energy": "S 70%, As 30%", "motion": "stretches As–S antisymmetrically"}, {"frequency_cm-1": 353, "symmetry": "A1 (∥ c)", "relative_intensity": 9, "raman_active": true, "kinetic_energy": "S 79%, As 21%", "motion": "stretches As–S symmetrically"}, {"frequency_cm-1": 363, "symmetry": "E (⊥ c)", "relative_intensity": 0, "raman_active": true, "kinetic_energy": "S 77%, As 22%", "motion": "stretches As–S"}, {"frequency_cm-1": 369, "symmetry": "A1 (∥ c)", "relative_intensity": 4, "raman_active": true, "kinetic_energy": "S 77%, As 23%", "motion": "stretches As–S symmetrically"}]}, "ground_state": {"method": "r²SCAN+rVV10", "program": "dft", "energy_above_hull_meV_per_atom": 0, "magnetic_order": "none"}, "notes_on_the_results": {"notes": ["The Born charges, as means over directions and each element's atoms, are 2.45 for Sr, 1.94 for As and −1.99 for S. A line's dipole needn't follow from the mean Born charges, since their principal values run from 0.56 to 2.45 for As and from −2.70 to −1.39 for S."]}, "run_times": {"this_property": ["r²SCAN+rVV10 finite-difference Γ-point phonons with their ground state (28 atoms, 28 k-points): 10 min on 16 vCPUs (Intel Xeon).", "r²SCAN DFPT permittivity and Born charges with their ground state (28 atoms, 28 k-points, further k-points of its own for the field's response): 52 s on 16 vCPUs (Intel Xeon).", "Together these used 2.9 vCPU-hours."]}}